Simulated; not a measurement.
{"series": "Diffusion of the Ru interstitial along grain boundaries of RuAl (CsCl type)", "what_changes": "the boundary", "about": "These values are gathered from the members' own records, and the series may have further members that aren't given here. A pair of members is compared in the methods that have both. The methods disagree on it if two put it in opposite orders, each by more than any stated margin, and it's otherwise too close to tell if one is within that margin. Signs are counted likewise. A percentage is null where the mean size is within the margin. Agreement between methods doesn't show that they're right.", "quantities": [{"quantity": "migration barrier in the easiest direction, in eV", "methods_and_checks": ["r²SCAN forms and saddles in the DFT code, from a learned potential's search, with the other methods as single points on those structures, scaled to their own lattices. They're at 0 K, with one defect in a small periodic cell. Each migration barrier counts from the lowest state in its own cell, so a boundary that binds the mover can have a higher one than the crystal and still carry more. A migration barrier leaves out the cost of forming the defect. Antisites weren't sought beside a guest, while one of the host's own defects stands for any small group that was found with that atom less or more. Too few measurements could be compared to pass or fail our migration barriers in conducting compounds. The mean error of r²SCAN was 1.56 eV for 3 loosely measured activation energies of guests in films of TiN (205% of their size, with all of ours too high). Such measurements disagree widely, and a film may have open gaps between its grains."], "members": [{"member": "Σ3 (112)[1-10] symmetric tilt boundary", "note": "At the boundary its lowest form is Ru on Al and what that has displaced, which in r²SCAN is 0.26 eV under the lowest listed one with no antisite. For the Ru interstitial, at the boundary: its lowest form has an atom on another element's site, and might come apart.", "r²SCAN": 0.51, "PBEsol": 0.53, "RPBE": 0.41}, {"member": "Σ5 (210)[001] symmetric tilt boundary", "note": "At the boundary its lowest form is Ru on Al and what that has displaced, which in r²SCAN is 0.18 eV under the lowest listed one with no antisite. For the Ru interstitial, at the boundary: its lowest form has an atom on another element's site, and might come apart.", "r²SCAN": 0.95, "PBEsol": 0.97, "RPBE": 0.82}, {"member": "Σ5 (310)[001] symmetric tilt boundary", "note": "For the Ru interstitial, at the boundary: its highest hop along [001] moves 5 atoms at once, by 6.9 Å in all, in a cell only 8.9 Å wide, so its barrier may depend on that width.", "r²SCAN": 0.58, "PBEsol": 0.44, "RPBE": 0.44}, {"member": "Σ7 (321)[-111] symmetric tilt boundary", "r²SCAN": 0.41, "PBEsol": 0.41, "RPBE": 0.36}, {"member": "Σ3 (111)[1-10] symmetric tilt boundary", "r²SCAN": 2.02, "PBEsol": 2.08, "RPBE": 1.88}, {"member": "Σ9 (221)[1-10] symmetric tilt boundary", "r²SCAN": 0.39, "PBEsol": 0.39, "RPBE": 0.29}], "agreement": {"margin": 0.05, "all methods": {"on_each_member's_sign": {"agree": 6, "disagree": 0}, "on_each_pair's_order": {"agree": 10, "disagree": 1, "too_close_to_tell": 4}}, "PBEsol against r²SCAN": {"on_each_member's_sign": {"agree": 6, "disagree": 0}, "on_each_pair's_order": {"agree": 11, "disagree": 1, "too_close_to_tell": 3}, "mean_difference": -0.00667, "mean_absolute_difference_as_percent_of_the_mean_size": 4.9, "mean_absolute_difference_in_changes_between_members_as_percent_of_their_mean_size": 11.0}, "RPBE against r²SCAN": {"on_each_member's_sign": {"agree": 6, "disagree": 0}, "on_each_pair's_order": {"agree": 12, "disagree": 0, "too_close_to_tell": 3}, "mean_difference": -0.11, "mean_absolute_difference_as_percent_of_the_mean_size": 13.6, "mean_absolute_difference_in_changes_between_members_as_percent_of_their_mean_size": 6.1}}}, {"quantity": "segregation energy of the lowest state, in eV (negative where it's bound)"}, {"quantity": "migration barrier in the easiest direction less the perfect crystal's, in eV", "methods_and_checks": ["r²SCAN forms and saddles in the DFT code, from a learned potential's search, with the other methods as single points on those structures, scaled to their own lattices. They're at 0 K, with one defect in a small periodic cell. Each migration barrier counts from the lowest state in its own cell, so a boundary that binds the mover can have a higher one than the crystal and still carry more. A migration barrier leaves out the cost of forming the defect. Antisites weren't sought beside a guest, while one of the host's own defects stands for any small group that was found with that atom less or more. Too few measurements could be compared to pass or fail our migration barriers in conducting compounds. The mean error of r²SCAN was 1.56 eV for 3 loosely measured activation energies of guests in films of TiN (205% of their size, with all of ours too high). Such measurements disagree widely, and a film may have open gaps between its grains."], "members": [{"member": "Σ3 (112)[1-10] symmetric tilt boundary", "note": "At the boundary its lowest form is Ru on Al and what that has displaced, which in r²SCAN is 0.26 eV under the lowest listed one with no antisite. For the Ru interstitial, at the boundary: its lowest form has an atom on another element's site, and might come apart. ", "r²SCAN": 0.43, "PBEsol": 0.46, "RPBE": 0.34}, {"member": "Σ5 (210)[001] symmetric tilt boundary", "note": "At the boundary its lowest form is Ru on Al and what that has displaced, which in r²SCAN is 0.18 eV under the lowest listed one with no antisite. For the Ru interstitial, at the boundary: its lowest form has an atom on another element's site, and might come apart.", "r²SCAN": 0.88, "PBEsol": 0.9, "RPBE": 0.76}, {"member": "Σ5 (310)[001] symmetric tilt boundary", "note": "For the Ru interstitial, at the boundary: its highest hop along [001] moves 5 atoms at once, by 6.9 Å in all, in a cell only 8.9 Å wide, so its barrier may depend on that width.", "r²SCAN": 0.51, "PBEsol": 0.37, "RPBE": 0.38}, {"member": "Σ7 (321)[-111] symmetric tilt boundary", "r²SCAN": 0.34, "PBEsol": 0.34, "RPBE": 0.29}, {"member": "Σ3 (111)[1-10] symmetric tilt boundary", "r²SCAN": 1.94, "PBEsol": 2.01, "RPBE": 1.82}, {"member": "Σ9 (221)[1-10] symmetric tilt boundary", "r²SCAN": 0.32, "PBEsol": 0.32, "RPBE": 0.23}], "agreement": {"margin": 0.05, "all methods": {"on_each_member's_sign": {"agree": 6, "disagree": 0}, "on_each_pair's_order": {"agree": 10, "disagree": 1, "too_close_to_tell": 4}}, "PBEsol against r²SCAN": {"on_each_member's_sign": {"agree": 6, "disagree": 0}, "on_each_pair's_order": {"agree": 11, "disagree": 1, "too_close_to_tell": 3}, "mean_difference": -0.00333, "mean_absolute_difference_as_percent_of_the_mean_size": 5.9, "mean_absolute_difference_in_changes_between_members_as_percent_of_their_mean_size": 11.8}, "RPBE against r²SCAN": {"on_each_member's_sign": {"agree": 6, "disagree": 0}, "on_each_pair's_order": {"agree": 12, "disagree": 0, "too_close_to_tell": 3}, "mean_difference": -0.1, "mean_absolute_difference_as_percent_of_the_mean_size": 13.6, "mean_absolute_difference_in_changes_between_members_as_percent_of_their_mean_size": 5.3}}}, {"quantity": "activation energy of that mover's dilute flux in the easiest direction less the perfect crystal's, in eV (with the segregation energy counted)"}]}